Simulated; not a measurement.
{"material": "I4₁/amd Mo₂N(001) on F-43m TiCoSb(100)", "family": "metals on semiconductors and insulators", "design": {"substrate": "TiCoSb", "film": "Mo2N", "fit": 1}, "method": "One abrupt interface between two stoichiometric slabs in vacuum, at 0 K, with the film strained to the substrate. Indices are on the axes of each space group's standard setting. Each crystal was relaxed beforehand in r²SCAN+rVV10 in VASP. The learned potential PET-MAD ranked its faces and endings, and with D3 chose the arrangement, and but for magnetic metals and some other magnets set the film's thinning and inner displacements and each slab's far face, which DFT holds as they are. r²SCAN+rVV10 in our DFT code (PAW, 480 eV, dipole correction) relaxed up to 6 Å on each side of the interface, and the same atoms of each slab alone, for up to three pairs of endings. The values are those of the pair with the highest work of separation less the cost of its two cuts, which is the potential's less what the bare slabs gain in DFT. Band edges are those of the unstrained bulk crystals in HSE06, plus any spin–orbit shift from r²SCAN in VASP, lined up by the atoms' potentials in each slab's middle, and followed to the interface along any field there.", "check_against_measurements": {"summary": "The barriers were compared with published measurements on 249 pairs, whatever face was measured and with a pair's two barriers related by its measured gap, and were 0.45 eV off for electrons and 0.53 for holes (root mean square), with the largest misses on wide gaps. Their differences between two substrates under one metal beat predicting none, though for electrons only narrowly without the gaps of over 5 eV, but those between two metals on one substrate didn't: they were 0.44 eV off against 0.38, though 70% of those measured at 0.2 eV or more had the right sign. The works were compared with those of 62 pairs, mostly from liquid drops on ceramics or glass and then raised by 28% (the median by which the solid metals' calculated surface energies exceed their liquids' measured surface tensions), and were 0.76 J/m² too high on average, most of all on nitrides, SiC and diamond, and their differences were worse than predicting none (1.04 against 0.54 J/m²). The dipole is unchecked. Where two metals' barriers were calculated to differ by 0.65 eV or more, the measured difference was typically a third of that, so a ranking of metals is the calculation's, and may not hold in real contacts. The 25 electron barriers that were calculated at 0.6 eV or less, with 1.5 eV or more for holes, were 0.5 eV too low on average. About a fifth of the library was added after this comparison: most of its magnets, ordered alloys and semimetals, every crystal of over 24 atoms, and those with Pr, Nd or a noble gas. Eleven electron barriers with those metals, seven of them Cr's, were then 0.77 eV off, or 0.43 without Cr on BN, which was 2.2 eV too low. Three more were stopped unfinished.", "properties": {"electron barrier": {"bar": "missed, with an error in a change of substrate of 0.63 eV, against a bar of 0.40 and 1.31 for predicting no change", "least_change_taken_as_resolved": "0.65 eV"}, "hole barrier": {"bar": "missed, with an error in a change of substrate of 0.80 eV, against a bar of 0.40 and 1.71 for predicting no change", "least_change_taken_as_resolved": "0.8 eV"}}, "failed": {"a barrier's change between two metals on one substrate": "an error of 0.44 eV, against a bar of 0.40 and 0.38 for predicting no change", "work of separation": "an error in a change of 1.04 J/m², against a bar of 0.45 and 0.54 for predicting no change"}}, "known_limit": "Against measurements of liquid metals on crystals with a gap, this method's works of separation did worse than predicting no change. They are those of ideal, clean faces, and can be many times the measured ones, above all on diamond, SiC and nitrides. Our DFT code often warns that a k-mesh, which is shifted off Γ, lacks the crystal's symmetry. For 107 bulk crystals with that warning, the HSE06 gaps were within 0.1 eV of VASP's. Its effect on the slabs is untested.", "warnings": ["Nothing tests how far the two crystals would react in time, or whether this interface could be grown. Other faces, endings or oxygen contents can give very different values."], "caution": "Some of these results are doubtful; see the notes after them.", "substrate": {"formula": "TiCoSb", "space_group": "F-43m", "lattice_lengths_A": [5.84, 5.84, 5.84], "face": "(100)", "cells_in_the_ending": 2, "outer_planes_before_relaxing": "Co, Ti₂Sb₂ at 1.5 Å, Co₂ at 2.9 Å", "on_the_relaxed_bare_face": "each element's outermost atom lies at a depth of 0.0 Å for Co, 1.0 Å for Sb and 1.2 Å for Ti", "hse06_gap_eV": 1.4, "r2scan_rvv10_gap_without_spin_orbit_coupling_eV": 1.21, "spin_orbit_coupling_included": true, "bare_ionisation_energy_eV": 4.64, "bare_electron_affinity_eV": 3.24}, "film": {"formula": "Mo2N", "space_group": "I4_1/amd", "lattice_lengths_A": [4.255, 4.255, 7.913], "face": "(001)", "cells_in_the_ending": 1, "outer_planes_before_relaxing": "Mo₂N, Mo₂N at 2.1 Å", "on_the_relaxed_bare_face": "each element's outermost atom lies at a depth of 0.0 Å for N and 0.3 Å for Mo", "note": "The lattice lengths are the unstrained crystal's, and the bare levels the strained film's.", "bare_work_function_eV": 3.79}, "fit": "2 cells of Mo₂N(001) on 2 of TiCoSb(100), with [1-10] along [001], in 34.1 Å² and 84 atoms; the film is strained by −3.0% and −3.0% in the plane and +5.7% along its normal", "values": {"electron_barrier_eV": 0.53, "hole_barrier_eV": 0.87, "work_of_separation_J_per_m2": 2.89, "shortest_distance_across_A": 2.61, "interface_dipole_eV": 0.02}, "standard_errors": {}, "definitions": {"electron_barrier_eV": "The substrate's conduction edge less the Fermi level.", "hole_barrier_eV": "The Fermi level less the substrate's valence edge.", "work_of_separation_J_per_m2": "The energy to part the interface into two relaxed slabs, with the film still strained.", "shortest_distance_across_A": "The shortest distance between an atom of the substrate and one of the film.", "interface_dipole_eV": "How far joining raises the film's levels against the substrate's, from where a common vacuum level puts them."}, "search": ["the learned potential PET-MAD, with D3's dispersion, relaxed 32 placings, and has a work of separation of 3.04 J/m² for this one", "TiCoSb(100) is made neutral by a partly filled outer plane, and ends, before relaxing and in 2 cells of its face, in Co, Ti₂Sb₂ at 1.5 Å, Co₂ at 2.9 Å", "Mo₂N ends, before relaxing and in one cell of its face, in Mo₂N, Mo₂N at 2.1 Å"], "other_endings": [], "bonding": "shortest distance across 2.61 Å (Mo–Co, the film's atom first); contacts within 1.17 times their covalent radii and 0.7 Å of both atoms' shortest: Mo–Co 11.7 per nm² at 2.61–2.66 Å, Mo–Sb 5.9 per nm² at 2.92 Å, Mo–Ti 5.9 per nm² at 3.01 Å", "structure": {"cell_A": [[4.129, 4.129, 0.0], [-4.129, 4.129, 0.0], [0.0, 0.0, 48.0]], "symbols": "Co Ti Sb Ti Sb Co Co Ti Sb Ti Sb Co Co Ti Sb Ti Sb Co Co Ti Sb Ti Sb Co Co Ti Sb Ti Sb Co Co Ti Sb Ti Sb Co Co Ti Sb Ti Sb Co Co Ti Sb Ti Sb Co Mo N Mo Mo N Mo Mo N Mo Mo N Mo Mo N Mo Mo N Mo Mo N Mo Mo N Mo Mo N Mo Mo N Mo Mo N Mo Mo N Mo", "substrate_atoms": 48, "positions_from_the_learned_potential_A": [[0.0, 6.2, 6.52], [-1.87, 6.2, 7.81], [-0.0, 3.93, 7.56], [1.87, 6.2, 7.81], [-0.0, 0.21, 7.55], [-2.07, 4.13, 9.15], [2.06, 4.13, 9.15], [-4.13, 4.13, 10.56], [2.06, 6.19, 10.63], [0.0, 4.13, 10.56], [-2.06, 6.19, 10.63], [0.0, 6.19, 12.05], [0.0, 2.06, 12.05], [-2.06, 6.19, 13.51], [0.0, 4.13, 13.51], [2.06, 6.19, 13.51], [0.0, 0.0, 13.51], [-2.06, 4.13, 14.97], [2.06, 4.13, 14.97], [-0.0, 0.0, 16.43], [2.06, 6.19, 16.43], [0.0, 4.13, 16.43], [-2.06, 6.19, 16.43], [0.0, 6.19, 17.89], [0.0, 2.06, 17.89], [2.06, 2.06, 19.35], [0.0, 4.13, 19.35], [-2.06, 2.06, 19.35], [0.0, 0.0, 19.35], [-2.06, 4.13, 20.81], [2.06, 4.13, 20.81], [-0.0, 0.0, 22.27], [-2.06, 2.06, 22.27], [0.0, 4.13, 22.27], [2.06, 2.06, 22.27], [0.0, 6.19, 23.73], [0.0, 2.06, 23.73], [2.06, 2.06, 25.19], [-0.0, 4.13, 25.16], [-2.06, 2.06, 25.19], [4.13, 4.13, 25.16], [-2.07, 4.13, 26.63], [2.06, 4.13, 26.63], [-0.0, 0.11, 28.03], [1.92, 6.19, 28.11], [-0.0, 4.01, 28.03], [-1.93, 6.19, 28.11], [-0.0, 2.06, 29.32], [2.05, 4.13, 41.13], [2.06, 6.19, 41.48], [-0.01, 6.2, 41.12], [-0.01, 4.12, 39.37], [2.05, 4.13, 39.1], [2.05, 2.06, 39.24], [-0.01, 6.2, 37.04], [-0.01, 4.13, 37.23], [2.05, 4.13, 36.97], [2.05, 6.19, 35.19], [-0.01, 6.19, 34.93], [4.12, 4.13, 35.11], [2.05, 4.13, 32.91], [2.05, 6.19, 33.09], [-0.01, 6.2, 32.79], [-0.01, 4.13, 31.0], [2.05, 4.13, 30.81], [1.96, 2.07, 30.97], [-2.08, 4.13, 41.13], [2.06, 2.06, 41.48], [-0.01, 2.07, 41.12], [4.12, 4.12, 39.37], [-2.08, 4.13, 39.1], [2.05, 6.19, 39.24], [-0.01, 2.07, 37.04], [4.12, 4.13, 37.23], [-2.07, 4.13, 36.97], [2.05, 2.06, 35.19], [-0.01, 2.06, 34.92], [-0.01, 4.13, 35.11], [-2.08, 4.13, 32.91], [2.06, 2.06, 33.1], [-0.01, 2.07, 32.8], [4.12, 4.13, 31.0], [-2.07, 4.13, 30.8], [-1.98, 2.07, 30.97]], "relaxed_positions_A": [[0.0, 6.2, 6.52], [-1.87, 6.2, 7.81], [-0.0, 3.93, 7.56], [1.87, 6.2, 7.81], [-0.0, 0.21, 7.55], [-2.07, 4.13, 9.15], [2.06, 4.13, 9.15], [-4.13, 4.13, 10.56], [2.06, 6.19, 10.63], [0.0, 4.13, 10.56], [-2.06, 6.19, 10.63], [0.0, 6.19, 12.05], [0.0, 2.06, 12.05], [-2.06, 6.19, 13.51], [0.0, 4.13, 13.51], [2.06, 6.19, 13.51], [0.0, 0.0, 13.51], [-2.06, 4.13, 14.97], [2.06, 4.13, 14.97], [0.0, 0.0, 16.43], [2.06, 6.19, 16.43], [0.0, 4.13, 16.43], [-2.06, 6.19, 16.43], [0.0, 6.19, 17.89], [0.0, 2.06, 17.89], [2.06, 2.06, 19.35], [0.0, 4.13, 19.35], [-2.06, 2.06, 19.35], [0.0, 0.0, 19.35], [-2.06, 4.13, 20.81], [2.06, 4.13, 20.81], [0.0, 0.0, 22.27], [-2.06, 2.06, 22.27], [0.0, 4.13, 22.27], [2.06, 2.06, 22.27], [0.0, 6.19, 23.73], [0.0, 2.06, 23.73], [2.06, 2.06, 25.2], [-0.0, 4.13, 25.18], [-2.06, 2.06, 25.2], [4.13, 4.13, 25.18], [-2.07, 4.13, 26.64], [2.06, 4.13, 26.64], [-0.0, 0.05, 28.09], [1.97, 6.19, 28.11], [-0.0, 4.07, 28.09], [-1.98, 6.19, 28.12], [-0.0, 2.07, 29.4], [2.06, 4.13, 41.21], [2.07, 6.19, 41.56], [-0.0, 6.2, 41.2], [-0.0, 4.12, 39.45], [2.06, 4.13, 39.18], [2.06, 2.06, 39.32], [-0.01, 6.2, 37.12], [-0.0, 4.13, 37.31], [2.06, 4.13, 37.05], [2.06, 6.19, 35.3], [-0.01, 6.2, 34.98], [4.12, 4.12, 35.15], [2.06, 4.13, 33.03], [2.06, 6.2, 33.18], [-0.01, 6.2, 32.83], [-0.01, 4.11, 31.11], [2.06, 4.13, 30.91], [2.02, 2.07, 31.04], [-2.07, 4.13, 41.21], [2.07, 2.06, 41.56], [-0.0, 2.07, 41.2], [4.13, 4.12, 39.45], [-2.07, 4.13, 39.18], [2.06, 6.19, 39.32], [-0.01, 2.07, 37.12], [4.12, 4.13, 37.31], [-2.07, 4.13, 37.05], [2.06, 2.07, 35.3], [-0.01, 2.07, 34.99], [-0.0, 4.14, 35.15], [-2.07, 4.13, 33.03], [2.06, 2.07, 33.18], [-0.01, 2.07, 32.83], [4.12, 4.15, 31.11], [-2.07, 4.13, 30.91], [-2.04, 2.07, 31.04]], "largest_force_eV_per_A": 0.057}, "notes_on_the_results": {"warnings": ["Alone, the slab of TiCoSb has states deep in its gap, as a face that isn't fully reconstructed does. Its bare levels, the dipole and the work may therefore be far from a real surface's, and so may the line-up where the crystals hardly bond."]}, "run_times": ["structure search with the learned potential PET-MAD and D3 (84 atoms): 173 s on 16 vCPUs (AMD EPYC).", "r²SCAN+rVV10 potentials and edges of a bulk crystal in our DFT code (3 atoms): 10 s on 16 vCPUs (Intel Xeon).", "HSE06 band edges of a bulk crystal in our DFT code (3 atoms): 9 s on 16 vCPUs (AMD EPYC).", "r²SCAN+rVV10 relaxation of a slab in our DFT code, 3 runs (36 to 84 atoms): 158 to 999 s each on 16 vCPUs (Intel Xeon).", "r²SCAN+rVV10 single point of a slab in our DFT code, 3 runs (36 to 84 atoms): 92 to 329 s each on 16 vCPUs (Intel Xeon)."]}